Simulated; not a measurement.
{"formula": "ZrPd12Au6", "space_group": "R-3", "property": "plasma frequency and Fermi velocity", "method": {"name": "r²SCAN", "program": "The DFT code and BoltzTraP2 26.3.1", "known_error": "In our tests on 28 metals, its plasma frequencies missed the measured ones by 13% in the median and were mostly too high, most of all in the magnets Fe and FeSn, at 1.7 and 2.6 times the measured."}, "notes": ["BoltzTraP2 interpolated the bands from 8143 irreducible k-points. The sums over the Fermi surface are at 300 K, without spin–orbit coupling. The plasma frequency is Drude's, unscreened. All electrons are taken to have one mean free path λ, which isn't calculated. Correlations that make electrons heavier are left out."], "values": {"plasma_frequency_eV": 3.77, "rms_fermi_velocity_1e5_m_per_s": 5.06, "resistivity_times_mean_free_path_1e-16_ohm_m2": 20.0, "lowest_plasma_frequency_eV": 3.11, "highest_plasma_frequency_eV": 4.82, "resistivity_times_mean_free_path_along_best_axis_1e-16_ohm_m2": 12.4, "resistivity_times_mean_free_path_along_worst_axis_1e-16_ohm_m2": 28.7}, "structure": {"cell": {"a": 12.289, "c": 6.952}, "sites": [["Zr", "3a", 0, 0, 0], ["Pd", "18f", 0.0171, 0.1383, 0.6692], ["Pd", "18f", 0.0721, 0.5623, 0.6672], ["Au", "18f", 0.0339, 0.2788, 0.3303]], "relaxed_in": "r²SCAN", "starting_structure": "a guess, made by putting other elements into another crystal's structure, and relaxing or resizing it with learned potentials"}, "ground_state": {"method": "r²SCAN", "program": "dft", "energy_above_hull_meV_per_atom": 0, "magnetic_order": "none"}, "notes_on_the_results": {"notes": ["The plasma frequency is 3.11 eV in the ab plane and 4.82 along c, with a root mean square of 3.77. On their own k-mesh, these sums have 0.34 states per eV and atom at the Fermi level.", "The resistivity times λ is 28.7 × 10⁻¹⁶ Ω m² in the ab plane and 12.4 along c, with a harmonic mean of 20.0."]}, "run_times": {"this_property": ["r²SCAN single point with band energies, 31 runs (19 atoms, 175 k-points): from 17 s (bands at 50 k-points) to 2.2 min (bands at 543 k-points) on 16 vCPUs, summing to 33 min.", "BoltzTraP2, band interpolation and Boltzmann transport, 5 runs (19 atoms, 11 bands): from 6 s (50 irreducible k-points) to 49 s (2,754 irreducible k-points) on 4 vCPUs (AMD EPYC), summing to 83 s.", "BoltzTraP2, band interpolation and Boltzmann transport (19 atoms, 11 bands, 8,143 irreducible k-points): 3.3 min on 32 vCPUs (AMD EPYC).", "Together these used 11 vCPU-hours."]}}